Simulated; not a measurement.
{"material": "I4₁/amd SrCu₂O₂(101) on I-42d CuBSe₂(101)", "family": "junctions of semiconductors and insulators", "design": {"substrate": "CuBSe2", "film": "SrCu2O2", "fit": 1}, "method": "One abrupt interface between two stoichiometric slabs in vacuum, at 0 K, with the film strained to the substrate. Indices are on the axes of each space group's standard setting. Each crystal was relaxed beforehand in r²SCAN+rVV10 in VASP. The learned potential PET-MAD ranked its faces and endings, and with D3 chose the arrangement, and but for magnetic metals and some other magnets set the film's thinning and inner displacements and each slab's far face, which DFT holds as they are. r²SCAN+rVV10 in our DFT code (PAW, 480 eV, dipole correction) relaxed up to 6 Å on each side of the interface, and the same atoms of each slab alone, for up to three pairs of endings. The values are those of the pair with the highest work of separation less the cost of its two cuts, which is the potential's less what the bare slabs gain in DFT. Band edges are those of the unstrained bulk crystals in HSE06, plus any spin–orbit shift from r²SCAN in VASP, lined up by the atoms' potentials in each slab's middle, and followed to the interface along any field there.", "check_against_measurements": {"summary": "The valence offsets were compared with published measurements on 103 pairs, whatever face was measured, and the conduction offsets on 40, many of them derived from measured gaps. They were 0.91 and 0.93 eV off (root mean square). Half of the valence offsets were within 0.38 eV, but 19 missed by over 1 eV, and the worst by 3.9 eV. Sorted afterwards, those with a face that is said to be made neutral by a partly filled plane, or with a warning of a field, did no better than predicting no change, and those with a gap of over 6 eV were about 1.2 eV off. The work and the dipole are unchecked. About a fifth of the library was added after this comparison: most of its magnets, ordered alloys and semimetals, every crystal of over 24 atoms, and those with Pr, Nd or a noble gas.", "properties": {"valence offset": {"bar": "missed, with a mean error in a change of 0.92 eV, against a bar of 0.35 and 1.76 for predicting no change", "least_change_taken_as_resolved": "0.95 eV"}, "conduction offset": {"bar": "missed, with a mean error in a change of 0.70 eV, against a bar of 0.35 and 1.42 for predicting no change", "least_change_taken_as_resolved": "0.95 eV"}}}, "known_limit": "Our DFT code often warns that a k-mesh, which is shifted off Γ, lacks the crystal's symmetry. For 107 bulk crystals with that warning, the HSE06 gaps were within 0.1 eV of VASP's. Its effect on the slabs is untested.", "warnings": ["Nothing tests how far the two crystals would react in time, or whether this interface could be grown. Other faces, endings or oxygen contents can give very different values."], "caution": "Some of these results are doubtful; see the notes after them.", "substrate": {"formula": "CuBSe2", "space_group": "I-42d", "lattice_lengths_A": [5.273, 5.273, 9.643], "face": "(101)", "cells_in_the_ending": 1, "outer_planes_before_relaxing": "Se, B at 0.4 Å, Se at 0.9 Å, B at 1.5 Å", "on_the_relaxed_bare_face": "each element's outermost atom lies at a depth of 0.0 Å for Se, 0.9 Å for B and 2.5 Å for Cu", "hse06_gap_eV": 2.34, "r2scan_rvv10_gap_without_spin_orbit_coupling_eV": 1.66, "spin_orbit_coupling_included": true, "bare_ionisation_energy_eV": 5.74, "bare_electron_affinity_eV": 3.39}, "film": {"formula": "SrCu2O2", "space_group": "I4_1/amd", "lattice_lengths_A": [5.418, 5.418, 9.833], "face": "(101)", "cells_in_the_ending": 2, "outer_planes_before_relaxing": "Cu, Sr₂O₂ at 0.6 Å, O₂ at 1.8 Å, Cu₆ at 2.4 Å", "on_the_relaxed_bare_face": "each element's outermost atom lies at a depth of 0.0 Å for O, 0.1 Å for Sr and 0.4 Å for Cu", "note": "The lattice lengths are the unstrained crystal's, and the bare levels the strained film's.", "hse06_gap_eV": 3.09, "r2scan_rvv10_gap_without_spin_orbit_coupling_eV": 2.03, "spin_orbit_coupling_included": true, "bare_ionisation_energy_eV": 4.17, "bare_electron_affinity_eV": 1.08}, "fit": "2 cells of SrCu₂O₂(101) on 2 of CuBSe₂(101), with [1-1-1] along [11-1], in 58.0 Å² and 144 atoms; the film is strained by −2.1% and −2.7% in the plane and +2.7% along its normal", "values": {"valence_offset_eV": -0.3, "conduction_offset_eV": 0.45, "work_of_separation_J_per_m2": 1.47, "shortest_distance_across_A": 1.32, "interface_dipole_eV": -1.87, "alignment": "straddling (type I), with the lower conduction edge in CuBSe₂ and the higher valence edge in CuBSe₂"}, "standard_errors": {}, "definitions": {"valence_offset_eV": "The film's valence edge less the substrate's.", "conduction_offset_eV": "The film's conduction edge less the substrate's.", "work_of_separation_J_per_m2": "The energy to part the interface into two relaxed slabs, with the film still strained.", "shortest_distance_across_A": "The shortest distance between an atom of the substrate and one of the film.", "interface_dipole_eV": "How far joining raises the film's levels against the substrate's, from where a common vacuum level puts them."}, "search": ["the learned potential PET-MAD, with D3's dispersion, relaxed 32 placings of 2 pairs of endings, and has a work of separation of 1.46 J/m² for this one", "CuBSe₂ ends, before relaxing and in one cell of its face, in Se, B at 0.4 Å, Se at 0.9 Å, B at 1.5 Å", "SrCu₂O₂(101) is made neutral by a partly filled outer plane, and ends, before relaxing and in 2 cells of its face, in Cu, Sr₂O₂ at 0.6 Å, O₂ at 1.8 Å, Cu₆ at 2.4 Å"], "other_endings": ["in the same DFT with CuBSe₂ ending in Cu, Se at 0.6 Å, Cu at 1.2 Å, Se at 1.9 Å, which ranks 0.06 J/m² behind: valence offset −0.85 eV, conduction offset −0.10 eV, dipole −1.92 eV and work of separation 1.42 J/m², with a bare ionisation energy of 5.24 eV for CuBSe₂ and O–Cu nearest across (its joined cell's furthest atom, of Cu, moved 2.68 Å; less sure, for states deep in a bare slab's gap, a rearranged joined cell and the start of a reaction or of mixing)"], "bonding": "shortest distance across 1.32 Å (O–B, the film's atom first); contacts within 1.17 times their covalent radii and 0.7 Å of both atoms' shortest: O–B 1.7 per nm² at 1.32 Å, Cu–Se 1.7 per nm² at 2.29 Å, Sr–Se 5.2 per nm² at 3.13–3.16 Å", "structure": {"cell_A": [[-2.637, 5.495, 0.0], [-7.91, -5.495, 0.0], [0.0, 0.0, 50.4]], "symbols": "Cu Se Cu Se B Se B Se Cu Se Cu Se B Se B Se Cu Se Cu Se B Se B Se Cu Se Cu Se B Se B Se Cu Se Cu Se B Se B Se Cu Se Cu Se B Se B Se Cu Se Cu Se B Se B Se Cu Se Cu Se B Se B Se Cu O O Sr Sr O O Cu Cu Cu Cu Cu Cu O O Sr Sr O O Cu Cu O O Sr Sr O O Cu Cu Cu Cu Cu Cu O O Sr Sr O O Cu Cu O O Sr Sr O O Cu Cu Cu Cu Cu Cu O O Sr Sr O O Cu Cu O O Sr Sr O O Cu Cu Cu Cu Cu Cu O O Sr Sr O O Cu", "substrate_atoms": 64, "positions_from_the_learned_potential_A": [[-7.83, -3.97, 6.87], [-3.31, 2.66, 6.6], [-7.66, -1.57, 7.65], [-1.39, 0.51, 8.2], [-2.7, 2.16, 8.5], [-9.47, -1.68, 9.13], [-7.91, -5.47, 9.7], [-3.97, 1.6, 10.07], [-7.91, -2.09, 10.86], [-6.35, -0.41, 11.43], [-2.64, 1.29, 12.01], [-9.23, -2.4, 12.8], [-2.64, 4.67, 13.16], [-4.2, 0.86, 13.74], [-7.91, -2.94, 14.32], [-6.59, -1.37, 14.69], [-2.64, 0.44, 15.48], [-1.08, 2.13, 16.06], [-2.64, 3.82, 16.63], [-3.96, 0.13, 17.43], [-7.91, -3.8, 17.79], [-6.83, -2.1, 18.37], [-7.92, -0.41, 18.93], [-1.37, 1.18, 19.28], [-2.72, 2.93, 20.19], [-9.07, -0.8, 20.62], [-8.11, -4.73, 21.26], [-3.95, 2.67, 22.22], [-7.99, -1.1, 22.32], [-1.57, 0.4, 23.15], [-2.74, 2.02, 23.89], [-9.23, -1.6, 23.88], [-5.19, 1.52, 6.87], [-5.95, -2.84, 6.6], [-2.39, -1.57, 7.65], [-6.67, 0.51, 8.2], [-5.33, -3.34, 8.5], [-4.2, -1.68, 9.13], [-5.27, 0.02, 9.7], [-6.61, -3.9, 10.07], [-5.28, 3.41, 10.86], [-1.07, -0.41, 11.43], [-7.91, 1.29, 12.01], [-3.96, -2.4, 12.8], [-5.27, -0.83, 13.16], [-6.83, -4.64, 13.74], [-5.27, 2.55, 14.32], [-3.96, 4.12, 14.69], [-7.91, 0.44, 15.48], [-6.35, 2.13, 16.06], [-5.27, -1.68, 16.63], [-9.23, 0.13, 17.43], [-5.27, 1.7, 17.79], [-4.2, 3.39, 18.37], [-2.64, -0.42, 18.93], [-6.59, 1.16, 19.3], [-5.26, -2.55, 20.25], [-3.66, -0.83, 20.67], [-5.15, 0.9, 21.19], [-6.86, -2.86, 21.97], [-2.63, -1.23, 22.47], [-6.85, 0.55, 22.83], [-5.07, -3.12, 22.69], [-4.19, -1.68, 23.73], [-8.05, -0.42, 43.45], [-8.11, -2.23, 43.8], [-5.45, 3.2, 43.68], [-5.28, -2.27, 43.75], [-2.98, 3.23, 43.7], [-5.44, -0.41, 42.31], [-2.79, 5.11, 42.3], [-1.46, 0.82, 41.94], [-6.79, -4.61, 42.0], [-8.09, -2.29, 41.93], [-6.68, 0.88, 42.0], [-4.12, 0.76, 41.95], [-2.82, -1.92, 41.93], [-5.42, -3.53, 41.5], [-2.82, 1.94, 41.48], [-2.8, 3.9, 40.12], [-5.45, -1.58, 40.11], [-8.08, -1.63, 40.16], [-2.81, -1.57, 40.11], [-8.08, -3.31, 39.48], [-5.45, 2.21, 39.49], [-8.07, -5.02, 38.84], [-5.46, 0.5, 38.85], [-8.07, 0.47, 38.9], [-2.81, 0.49, 38.89], [-5.45, -2.9, 37.73], [-2.81, 2.6, 37.73], [-4.13, 3.67, 37.07], [-9.41, -1.82, 37.07], [-8.08, -4.57, 37.07], [-6.77, -1.83, 37.07], [-4.13, -1.82, 37.07], [-5.45, 0.92, 37.07], [-8.08, -0.75, 36.41], [-2.81, -0.75, 36.41], [-2.81, 1.35, 35.26], [-8.08, 1.35, 35.26], [-8.08, -4.14, 35.28], [-5.45, 1.36, 35.28], [-2.81, 5.14, 34.64], [-5.45, -0.36, 34.64], [-2.81, 3.42, 33.99], [-5.45, -2.07, 33.99], [-8.08, -2.06, 34.01], [-5.45, 3.43, 34.01], [-8.08, 0.04, 32.86], [-2.81, 0.04, 32.86], [-4.13, 1.11, 32.2], [-1.5, 1.11, 32.19], [-2.81, 3.86, 32.2], [-6.77, -4.39, 32.2], [-6.77, 1.11, 32.19], [-5.45, -1.64, 32.2], [-8.08, -3.31, 31.54], [-5.45, 2.18, 31.54], [-2.81, -1.17, 30.32], [-8.09, -1.23, 30.39], [-2.83, 4.24, 30.41], [-5.42, -1.17, 30.43], [-2.81, 2.61, 29.56], [-5.44, -2.9, 29.86], [-2.79, 0.93, 28.83], [-8.09, 0.87, 29.33], [-8.11, -4.62, 29.16], [-5.41, 0.9, 29.17], [-8.06, -2.65, 27.82], [-5.47, 2.86, 27.8], [-4.16, -1.51, 27.33], [-4.12, 3.97, 27.33], [-2.84, 1.52, 27.03], [-9.45, -1.56, 27.35], [-6.75, -1.49, 27.33], [-8.07, 1.21, 27.54], [-2.83, 5.19, 27.01], [-5.44, -0.28, 27.01], [-5.63, 1.54, 25.52], [-7.79, -3.96, 25.52], [-3.15, 1.89, 25.14], [-8.05, 1.41, 25.76], [-8.13, -0.49, 25.54]], "relaxed_positions_A": [[-7.83, -3.97, 6.87], [-3.31, 2.66, 6.6], [-7.66, -1.57, 7.65], [-1.39, 0.51, 8.2], [-2.7, 2.16, 8.5], [-9.47, -1.68, 9.13], [-7.91, -5.47, 9.7], [-3.97, 1.6, 10.07], [-7.91, -2.09, 10.86], [-6.35, -0.41, 11.43], [-2.64, 1.29, 12.01], [-9.23, -2.4, 12.8], [-2.64, 4.67, 13.16], [-4.2, 0.86, 13.74], [-7.91, -2.94, 14.32], [-6.59, -1.37, 14.69], [-2.64, 0.44, 15.48], [-1.08, 2.13, 16.06], [-2.64, 3.82, 16.63], [-3.96, 0.13, 17.43], [-7.91, -3.8, 17.79], [-6.83, -2.1, 18.37], [-7.92, -0.4, 18.94], [-1.36, 1.17, 19.29], [-2.71, 2.94, 20.18], [-9.06, -0.8, 20.63], [-8.09, -4.72, 21.28], [-3.95, 2.65, 22.2], [-7.97, -1.12, 22.34], [-1.57, 0.37, 23.13], [-2.74, 1.99, 23.89], [-9.21, -1.61, 23.88], [-5.19, 1.52, 6.87], [-5.95, -2.84, 6.6], [-2.39, -1.57, 7.65], [-6.67, 0.51, 8.2], [-5.33, -3.34, 8.5], [-4.2, -1.68, 9.13], [-5.27, 0.02, 9.7], [-6.61, -3.9, 10.07], [-5.28, 3.41, 10.86], [-1.07, -0.41, 11.43], [-7.91, 1.29, 12.01], [-3.96, -2.4, 12.8], [-5.27, -0.83, 13.16], [-6.83, -4.64, 13.74], [-5.27, 2.55, 14.32], [-3.96, 4.12, 14.69], [-7.91, 0.44, 15.48], [-6.35, 2.13, 16.06], [-5.27, -1.68, 16.63], [-9.23, 0.13, 17.43], [-5.27, 1.7, 17.79], [-4.2, 3.39, 18.37], [-2.64, -0.42, 18.93], [-6.59, 1.17, 19.31], [-5.29, -2.54, 20.2], [-3.67, -0.85, 20.67], [-5.16, 0.88, 21.2], [-6.82, -2.86, 21.97], [-2.62, -1.26, 22.46], [-6.83, 0.52, 22.87], [-5.06, -3.17, 22.76], [-4.16, -1.7, 23.75], [-8.06, -0.4, 43.47], [-8.11, -2.21, 43.82], [-5.46, 3.22, 43.7], [-5.28, -2.25, 43.77], [-2.98, 3.24, 43.72], [-5.45, -0.4, 42.33], [-2.8, 5.13, 42.32], [-1.47, 0.84, 41.96], [-6.8, -4.59, 42.02], [-8.1, -2.27, 41.95], [-6.69, 0.9, 42.02], [-4.13, 0.78, 41.97], [-2.82, -1.91, 41.95], [-5.42, -3.51, 41.52], [-2.83, 1.95, 41.5], [-2.81, 3.92, 40.14], [-5.46, -1.57, 40.14], [-8.09, -1.61, 40.18], [-2.81, -1.56, 40.13], [-8.08, -3.3, 39.5], [-5.46, 2.23, 39.51], [-8.07, -5.0, 38.86], [-5.46, 0.52, 38.88], [-8.08, 0.49, 38.92], [-2.82, 0.51, 38.92], [-5.45, -2.88, 37.75], [-2.81, 2.61, 37.75], [-4.13, 3.68, 37.09], [-9.41, -1.81, 37.09], [-8.09, -4.56, 37.09], [-6.77, -1.81, 37.09], [-4.14, -1.81, 37.09], [-5.45, 0.94, 37.09], [-8.09, -0.74, 36.43], [-2.81, -0.74, 36.43], [-2.81, 1.36, 35.28], [-8.09, 1.36, 35.28], [-8.09, -4.12, 35.3], [-5.45, 1.37, 35.3], [-2.81, 5.15, 34.66], [-5.45, -0.34, 34.66], [-2.81, 3.44, 34.01], [-5.45, -2.05, 34.01], [-8.09, -2.05, 34.03], [-5.45, 3.45, 34.03], [-8.09, 0.05, 32.88], [-2.81, 0.05, 32.88], [-4.13, 1.12, 32.22], [-1.5, 1.13, 32.21], [-2.81, 3.87, 32.22], [-6.77, -4.37, 32.22], [-6.77, 1.13, 32.21], [-5.45, -1.62, 32.22], [-8.09, -3.3, 31.56], [-5.45, 2.2, 31.56], [-2.81, -1.15, 30.36], [-8.09, -1.2, 30.43], [-2.83, 4.25, 30.42], [-5.43, -1.16, 30.45], [-2.81, 2.61, 29.6], [-5.45, -2.88, 29.86], [-2.8, 0.94, 28.86], [-8.09, 0.89, 29.32], [-8.11, -4.61, 29.18], [-5.42, 0.92, 29.2], [-8.07, -2.68, 27.78], [-5.46, 2.86, 27.8], [-4.15, -1.49, 27.36], [-4.12, 3.98, 27.33], [-2.84, 1.5, 27.04], [-9.46, -1.58, 27.35], [-6.76, -1.51, 27.34], [-8.08, 1.23, 27.53], [-2.82, 5.19, 27.02], [-5.46, -0.29, 27.04], [-5.62, 1.56, 25.59], [-7.81, -3.97, 25.54], [-3.14, 1.85, 25.14], [-8.06, 1.41, 25.73], [-8.13, -0.49, 25.57]], "largest_force_eV_per_A": 0.047}, "notes_on_the_results": {"warnings": ["Alone, the slab of SrCu₂O₂ has states deep in its gap, as a face that isn't fully reconstructed does. Its bare levels, the dipole and the work may therefore be far from a real surface's, and so may the line-up where the crystals hardly bond."]}, "run_times": ["structure search with the learned potential PET-MAD and D3 (144 atoms): 429 s on 16 vCPUs (AMD EPYC).", "r²SCAN+rVV10 potentials and edges of a bulk crystal in our DFT code, 2 runs (8 to 10 atoms): 8 to 9 s each on 16 vCPUs (AMD EPYC, Intel Xeon).", "HSE06 band edges of a bulk crystal in our DFT code, 2 runs (8 to 10 atoms): 11 to 15 s each on 16 vCPUs (AMD EPYC).", "r²SCAN+rVV10 relaxation of a slab in our DFT code, 5 runs (64 to 144 atoms): 86 to 1,061 s each on 16 vCPUs (AMD EPYC, Intel Xeon).", "r²SCAN+rVV10 single point of a slab in our DFT code, 5 runs (64 to 144 atoms): 39 to 347 s each on 16 vCPUs (Intel Xeon)."]}